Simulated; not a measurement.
{"material": "P6/mmm LaZn₅(10-10) on I-42d CuAlTe₂(001)", "family": "metals on semiconductors and insulators", "design": {"substrate": "CuAlTe2", "film": "LaZn5", "fit": 1}, "method": "One abrupt interface between two stoichiometric slabs in vacuum, at 0 K, with the film strained to the substrate. Indices are on the axes of each space group's standard setting. Each crystal was relaxed beforehand in r²SCAN+rVV10 in VASP. The learned potential PET-MAD ranked its faces and endings, and with D3 chose the arrangement, and but for magnetic metals and some other magnets set the film's thinning and inner displacements and each slab's far face, which DFT holds as they are. r²SCAN+rVV10 in our DFT code (PAW, 480 eV, dipole correction) relaxed up to 6 Å on each side of the interface, and the same atoms of each slab alone, for up to three pairs of endings. The values are those of the pair with the highest work of separation less the cost of its two cuts, which is the potential's less what the bare slabs gain in DFT. Band edges are those of the unstrained bulk crystals in HSE06, plus any spin–orbit shift from r²SCAN in VASP, lined up by the atoms' potentials in each slab's middle, and followed to the interface along any field there.", "check_against_measurements": {"summary": "The barriers were compared with published measurements on 249 pairs, whatever face was measured and with a pair's two barriers related by its measured gap, and were 0.45 eV off for electrons and 0.53 for holes (root mean square), with the largest misses on wide gaps. Their differences between two substrates under one metal beat predicting none, though for electrons only narrowly without the gaps of over 5 eV, but those between two metals on one substrate didn't: they were 0.44 eV off against 0.38, though 70% of those measured at 0.2 eV or more had the right sign. The works were compared with those of 62 pairs, mostly from liquid drops on ceramics or glass and then raised by 28% (the median by which the solid metals' calculated surface energies exceed their liquids' measured surface tensions), and were 0.76 J/m² too high on average, most of all on nitrides, SiC and diamond, and their differences were worse than predicting none (1.04 against 0.54 J/m²). The dipole is unchecked. Where two metals' barriers were calculated to differ by 0.65 eV or more, the measured difference was typically a third of that, so a ranking of metals is the calculation's, and may not hold in real contacts. The 25 electron barriers that were calculated at 0.6 eV or less, with 1.5 eV or more for holes, were 0.5 eV too low on average. About a fifth of the library was added after this comparison: most of its magnets, ordered alloys and semimetals, every crystal of over 24 atoms, and those with Pr, Nd or a noble gas. Eleven electron barriers with those metals, seven of them Cr's, were then 0.77 eV off, or 0.43 without Cr on BN, which was 2.2 eV too low. Three more were stopped unfinished.", "properties": {"electron barrier": {"bar": "missed, with an error in a change of substrate of 0.63 eV, against a bar of 0.40 and 1.31 for predicting no change", "least_change_taken_as_resolved": "0.65 eV"}, "hole barrier": {"bar": "missed, with an error in a change of substrate of 0.80 eV, against a bar of 0.40 and 1.71 for predicting no change", "least_change_taken_as_resolved": "0.8 eV"}}, "failed": {"a barrier's change between two metals on one substrate": "an error of 0.44 eV, against a bar of 0.40 and 0.38 for predicting no change", "work of separation": "an error in a change of 1.04 J/m², against a bar of 0.45 and 0.54 for predicting no change"}}, "known_limit": "Against measurements of liquid metals on crystals with a gap, this method's works of separation did worse than predicting no change. They are those of ideal, clean faces, and can be many times the measured ones, above all on diamond, SiC and nitrides. Our DFT code often warns that a k-mesh, which is shifted off Γ, lacks the crystal's symmetry. For 107 bulk crystals with that warning, the HSE06 gaps were within 0.1 eV of VASP's. Its effect on the slabs is untested.", "warnings": ["Nothing tests how far the two crystals would react in time, or whether this interface could be grown. Other faces, endings or oxygen contents can give very different values."], "caution": "Some of these results are doubtful; see the notes after them.", "substrate": {"formula": "CuAlTe2", "space_group": "I-42d", "lattice_lengths_A": [6.017, 6.017, 11.96], "face": "(001)", "cells_in_the_ending": 1, "outer_planes_before_relaxing": "Te, CuAl at 1.5 Å, Te₂ at 3.0 Å (the cut goes through a plane of Te₂, and leaves it partly filled, with Te)", "on_the_relaxed_bare_face": "each element's outermost atom lies at a depth of 0.0 Å for Te, 2.0 Å for Cu and 2.1 Å for Al", "hse06_gap_eV": 2.11, "r2scan_rvv10_gap_without_spin_orbit_coupling_eV": 1.69, "spin_orbit_coupling_included": true, "bare_ionisation_energy_eV": 5.93, "bare_electron_affinity_eV": 3.82}, "film": {"formula": "LaZn5", "space_group": "P6/mmm", "lattice_lengths_A": [5.41, 5.41, 4.183], "face": "(10-10)", "cells_in_the_ending": 1, "outer_planes_before_relaxing": "Zn, LaZn at 1.6 Å", "on_the_relaxed_bare_face": "each element's outermost atom lies at a depth of 0.0 Å for Zn and 1.4 Å for La", "note": "The lattice lengths are the unstrained crystal's, and the bare levels the strained film's.", "bare_work_function_eV": 4.11}, "fit": "6 cells of LaZn₅(10-10) on 4 of CuAlTe₂(001), with [0001] along [110], in 144.8 Å² and 220 atoms; the film is strained by +4.9% and +1.7% in the plane and −2.8% along its normal", "values": {"electron_barrier_eV": 1.49, "hole_barrier_eV": 0.62, "work_of_separation_J_per_m2": 1.63, "shortest_distance_across_A": 2.49, "interface_dipole_eV": -1.19}, "standard_errors": {"work_of_separation_J_per_m2": 0.06, "interface_dipole_eV": 0.53, "shortest_distance_across_A": 0.02}, "definitions": {"electron_barrier_eV": "The substrate's conduction edge less the Fermi level.", "hole_barrier_eV": "The Fermi level less the substrate's valence edge.", "work_of_separation_J_per_m2": "The energy to part the interface into two relaxed slabs, with the film still strained.", "shortest_distance_across_A": "The shortest distance between an atom of the substrate and one of the film.", "interface_dipole_eV": "How far joining raises the film's levels against the substrate's, from where a common vacuum level puts them.", "standard_errors": "Rough allowances for tied endings, a field in a slab, charge in r²SCAN's bands or a semimetal's gap on the k-mesh. They aren't statistical, and leave out the method's own error."}, "search": ["the learned potential PET-MAD, with D3's dispersion, relaxed 30 placings of 3 pairs of endings, and has a work of separation of 1.75 J/m² for this one", "CuAlTe₂ ends, before relaxing and in one cell of its face, in Te, CuAl at 1.5 Å, Te₂ at 3.0 Å (the cut goes through a plane of Te₂, and leaves it partly filled, with Te)", "LaZn₅ ends, before relaxing and in one cell of its face, in Zn, LaZn at 1.6 Å"], "other_endings": ["in the same DFT with LaZn₅ ending in LaZn, Zn at 1.6 Å, Zn₂ at 2.3 Å, which ranks 0.04 J/m² behind: electron barrier 1.48 eV, hole barrier 0.63 eV, dipole −2.25 eV and work of separation 1.52 J/m², with a bare work function of 3.04 eV for LaZn₅ and Zn–Cu nearest across (its joined cell's furthest atom, of Al, moved 1.43 Å; less sure, for a rearranged joined cell and the start of a reaction or of mixing)", "in the same DFT with LaZn₅ ending in Zn, Zn₂ at 0.8 Å, Zn at 1.6 Å, which ranks 0.37 J/m² behind: electron barrier 1.43 eV, hole barrier 0.68 eV, dipole −1.14 eV and work of separation 1.19 J/m², with a bare work function of 4.10 eV for LaZn₅ and Zn–Cu nearest across (its joined cell's furthest atom, of Zn, moved 1.44 Å; less sure, for a rearranged joined cell and the start of a reaction or of mixing)", "another pair of endings ties with the first, in this ranking or in the potential's alone, so its values could have come first"], "bonding": "shortest distance across 2.49 Å (Zn–Cu, the film's atom first); contacts within 1.17 times their covalent radii and 0.7 Å of both atoms' shortest: Zn–Cu 6.2 per nm² at 2.49–2.77 Å, Zn–Al 6.2 per nm² at 2.58–2.78 Å, Zn–Te 7.6 per nm² at 2.68–2.90 Å, La–Te 5.5 per nm² at 3.08–3.34 Å, La–Al 2.1 per nm² at 3.26–3.51 Å, La–Cu 1.4 per nm² at 3.29–3.32 Å", "structure": {"cell_A": [[6.017, 6.017, 0.0], [-12.035, 12.035, 0.0], [0.0, 0.0, 48.0]], "symbols": "Te Cu Al Te Te Cu Al Te Te Cu Al Te Te Cu Al Te Te Cu Al Te Te Cu Al Te Te Cu Al Te Te Cu Al Te Te Cu Al Te Te Cu Al Te Te Cu Al Te Te Cu Al Te Te Cu Al Te Te Cu Al Te Te Cu Al Te Te Cu Al Te Te Cu Al Te Te Cu Al Te Te Cu Al Te Te Cu Al Te Te Cu Al Te Te Cu Al Te Te Cu Al Te Te Cu Al Te Te Cu Al Te Te Cu Al Te Te Cu Al Te Te Cu Al Te Zn Zn Zn La Zn Zn Zn Zn Zn La Zn Zn Zn Zn Zn La Zn Zn Zn Zn Zn La Zn Zn Zn Zn Zn La Zn Zn Zn Zn Zn La Zn Zn Zn Zn Zn La Zn Zn Zn Zn Zn La Zn Zn Zn Zn Zn La Zn Zn Zn Zn Zn La Zn Zn Zn Zn Zn La Zn Zn Zn Zn Zn La Zn Zn Zn Zn Zn La Zn Zn Zn Zn Zn La Zn Zn Zn Zn Zn La Zn Zn Zn Zn Zn La Zn Zn Zn Zn Zn La Zn Zn Zn Zn Zn La Zn Zn", "substrate_atoms": 112, "positions_from_the_learned_potential_A": [[-1.6, 10.89, 7.17], [-2.39, 9.66, 9.17], [-0.54, 11.59, 9.27], [-4.5, 10.53, 10.49], [-1.6, 7.62, 10.53], [-3.02, 6.02, 11.99], [-5.99, 9.02, 12.04], [-1.5, 10.58, 13.52], [-4.51, 7.47, 13.52], [-6.02, 6.02, 15.02], [-3.01, 9.03, 15.02], [-1.45, 7.52, 16.51], [-4.57, 10.53, 16.51], [-6.02, 9.03, 18.01], [-3.01, 6.02, 18.01], [-4.51, 7.58, 19.5], [-1.5, 10.48, 19.5], [-3.01, 9.03, 21.0], [-6.02, 6.02, 21.0], [-4.46, 10.53, 22.49], [-1.56, 7.52, 22.49], [-2.97, 5.96, 24.03], [-5.92, 8.92, 23.92], [-1.55, 10.8, 25.55], [-4.36, 7.58, 25.52], [-6.11, 6.52, 27.27], [-2.6, 8.95, 27.31], [-4.96, 11.44, 27.75], [-7.62, 10.89, 7.17], [-8.4, 9.66, 9.17], [-6.56, 11.59, 9.27], [-10.52, 10.53, 10.49], [-7.62, 7.62, 10.53], [-3.02, 12.03, 11.99], [-5.99, 15.04, 12.04], [-7.52, 10.58, 13.52], [-4.51, 13.49, 13.52], [-6.02, 12.03, 15.02], [-9.03, 9.03, 15.02], [-7.47, 7.52, 16.51], [-4.57, 16.55, 16.51], [-6.02, 15.04, 18.01], [-3.01, 12.03, 18.01], [-4.51, 13.59, 19.5], [-7.52, 10.48, 19.5], [-9.03, 9.03, 21.0], [-6.02, 12.03, 21.0], [-10.48, 10.53, 22.49], [-1.56, 13.54, 22.49], [-3.15, 12.13, 24.01], [-6.05, 15.12, 23.96], [-7.55, 10.31, 25.29], [-4.37, 13.88, 25.41], [-5.4, 11.6, 25.11], [-7.74, 8.44, 27.48], [-9.8, 10.4, 27.82], [4.41, 4.87, 7.17], [3.63, 3.64, 9.17], [5.47, 5.57, 9.27], [1.52, 4.51, 10.49], [-7.62, 13.64, 10.53], [-9.04, 12.03, 11.99], [0.03, 3.0, 12.04], [4.51, 4.57, 13.52], [-10.53, 13.49, 13.52], [0.0, 0.0, 15.02], [3.01, 3.01, 15.02], [-7.47, 13.54, 16.51], [1.45, 4.51, 16.51], [0.0, 3.01, 18.01], [-9.03, 12.03, 18.01], [1.5, 1.56, 19.5], [-7.52, 16.49, 19.5], [3.01, 3.01, 21.0], [0.0, 0.0, 21.0], [1.56, 4.51, 22.49], [-7.58, 13.54, 22.49], [-9.01, 12.01, 23.99], [0.09, 2.95, 24.0], [4.6, 4.66, 25.56], [-10.42, 13.47, 25.56], [0.04, 0.55, 27.58], [-8.75, 14.96, 27.23], [1.6, 4.89, 27.73], [-1.6, 4.87, 7.17], [-2.39, 3.64, 9.17], [-0.54, 5.57, 9.27], [-4.5, 4.51, 10.49], [-1.6, 1.6, 10.53], [2.99, 6.02, 11.99], [0.03, 9.02, 12.04], [-1.5, 4.57, 13.52], [1.5, 7.47, 13.52], [0.0, 6.02, 15.02], [-3.01, 3.01, 15.02], [-1.45, 1.5, 16.51], [1.45, 10.53, 16.51], [0.0, 9.03, 18.01], [3.01, 6.02, 18.01], [1.5, 7.58, 19.5], [-1.5, 4.46, 19.5], [-3.01, 3.01, 21.0], [0.0, 6.02, 21.0], [-4.46, 4.51, 22.49], [4.46, 7.52, 22.49], [2.9, 6.09, 24.11], [-0.09, 9.16, 24.02], [-1.65, 4.16, 25.47], [1.04, 7.42, 25.51], [-0.71, 7.45, 27.69], [-1.73, 2.28, 27.51], [-4.23, 4.74, 27.77], [-7.91, 8.52, 40.83], [-5.76, 6.36, 40.82], [-2.32, 11.95, 40.44], [-0.31, 9.94, 38.91], [-6.83, 7.43, 38.77], [-2.32, 11.95, 37.38], [-5.81, 6.42, 36.58], [-7.85, 8.45, 36.58], [-0.31, 9.94, 35.81], [-2.32, 11.95, 34.34], [-4.82, 5.43, 34.34], [-4.32, 13.94, 32.87], [-7.84, 8.44, 32.06], [-5.81, 6.39, 32.04], [-2.31, 11.94, 31.26], [-4.33, 13.92, 29.75], [-6.85, 7.48, 29.8], [-2.28, 11.97, 28.37], [-3.9, 4.51, 40.83], [-1.74, 2.35, 40.82], [1.69, 7.93, 40.44], [3.7, 5.93, 38.91], [-2.82, 3.42, 38.77], [1.69, 7.94, 37.38], [-1.8, 2.41, 36.58], [-3.83, 4.44, 36.58], [3.7, 5.93, 35.81], [1.69, 7.94, 34.34], [-0.81, 1.42, 34.34], [-0.3, 9.95, 32.89], [-3.8, 4.42, 32.08], [-1.85, 2.45, 32.15], [1.7, 7.97, 31.29], [-0.34, 9.86, 29.78], [-2.66, 3.37, 29.77], [1.76, 7.96, 28.09], [0.11, 0.49, 40.83], [-9.77, 10.37, 40.82], [-6.33, 15.96, 40.44], [-4.32, 13.95, 38.91], [-10.85, 11.45, 38.77], [-6.33, 15.96, 37.38], [-9.83, 10.43, 36.58], [0.18, 0.43, 36.58], [-4.32, 13.96, 35.81], [-6.33, 15.96, 34.34], [-8.83, 9.44, 34.34], [3.69, 5.91, 32.89], [0.2, 0.4, 32.22], [-9.86, 10.43, 32.07], [-6.37, 15.94, 31.28], [3.67, 6.08, 29.78], [-11.18, 11.68, 29.92], [-6.48, 16.11, 28.35], [-4.9, 11.53, 40.83], [-2.75, 9.37, 40.82], [-5.33, 8.94, 40.44], [-3.32, 6.93, 38.91], [-3.83, 10.44, 38.77], [-5.33, 8.94, 37.38], [-2.81, 9.43, 36.58], [-4.84, 11.46, 36.58], [-3.32, 6.94, 35.81], [-5.33, 8.94, 34.34], [-1.81, 8.44, 34.34], [-7.34, 10.95, 32.91], [-4.8, 11.41, 32.09], [-2.81, 9.45, 32.16], [-5.24, 8.86, 31.29], [-7.26, 10.86, 29.85], [-3.54, 10.16, 29.79], [-5.23, 8.78, 28.38], [-0.89, 7.51, 40.83], [1.26, 5.35, 40.82], [-1.31, 4.93, 40.44], [0.69, 2.92, 38.91], [0.19, 6.43, 38.77], [-1.32, 4.93, 37.38], [1.21, 5.41, 36.58], [-0.83, 7.45, 36.58], [0.69, 2.92, 35.81], [-1.32, 4.93, 34.34], [2.2, 4.42, 34.34], [-3.33, 6.94, 32.88], [-0.79, 7.42, 32.16], [1.21, 5.44, 32.05], [-1.28, 4.95, 31.31], [-3.15, 6.89, 29.75], [0.15, 6.55, 29.82], [-1.22, 4.99, 28.1], [3.12, 3.5, 40.83], [-6.76, 13.38, 40.82], [-9.34, 12.95, 40.44], [-7.33, 10.95, 38.91], [-7.84, 14.45, 38.77], [-9.34, 12.95, 37.38], [-6.82, 13.44, 36.58], [3.19, 3.43, 36.58], [-7.33, 10.95, 35.81], [-9.34, 12.95, 34.34], [-5.82, 12.45, 34.34], [0.71, 2.94, 32.92], [3.19, 3.43, 32.0], [-6.79, 13.41, 32.01], [-9.31, 12.95, 31.29], [0.6, 2.91, 29.87], [-7.67, 14.35, 29.67], [-9.41, 12.94, 28.67]], "relaxed_positions_A": [[-1.6, 10.89, 7.17], [-2.39, 9.66, 9.17], [-0.54, 11.59, 9.27], [-4.5, 10.53, 10.49], [-1.6, 7.62, 10.53], [-3.02, 6.02, 11.99], [-5.99, 9.02, 12.04], [-1.5, 10.58, 13.52], [-4.51, 7.47, 13.52], [-6.02, 6.02, 15.02], [-3.01, 9.03, 15.02], [-1.45, 7.52, 16.51], [-4.57, 10.53, 16.51], [-6.02, 9.03, 18.01], [-3.01, 6.02, 18.01], [-4.51, 7.58, 19.5], [-1.5, 10.48, 19.5], [-3.01, 9.03, 21.0], [-6.02, 6.02, 21.0], [-4.46, 10.53, 22.49], [-1.56, 7.52, 22.49], [-2.98, 5.97, 24.02], [-5.93, 8.94, 23.94], [-1.55, 10.8, 25.56], [-4.35, 7.58, 25.54], [-6.1, 6.54, 27.3], [-2.61, 8.98, 27.3], [-4.94, 11.43, 27.75], [-7.62, 10.89, 7.17], [-8.4, 9.66, 9.17], [-6.56, 11.59, 9.27], [-10.52, 10.53, 10.49], [-7.62, 7.62, 10.53], [-3.02, 12.03, 11.99], [-5.99, 15.04, 12.04], [-7.52, 10.58, 13.52], [-4.51, 13.49, 13.52], [-6.02, 12.03, 15.02], [-9.03, 9.03, 15.02], [-7.47, 7.52, 16.51], [-4.57, 16.55, 16.51], [-6.02, 15.04, 18.01], [-3.01, 12.03, 18.01], [-4.51, 13.59, 19.5], [-7.52, 10.48, 19.5], [-9.03, 9.03, 21.0], [-6.02, 12.03, 21.0], [-10.48, 10.53, 22.49], [-1.56, 13.54, 22.49], [-3.12, 12.13, 24.0], [-6.05, 15.12, 23.97], [-7.54, 10.37, 25.32], [-4.37, 13.87, 25.42], [-5.32, 11.55, 25.12], [-7.74, 8.44, 27.52], [-9.84, 10.44, 27.78], [4.41, 4.87, 7.17], [3.63, 3.64, 9.17], [5.47, 5.57, 9.27], [1.52, 4.51, 10.49], [-7.62, 13.64, 10.53], [-9.04, 12.03, 11.99], [0.03, 3.0, 12.04], [4.51, 4.57, 13.52], [-10.53, 13.49, 13.52], [0.0, 0.0, 15.02], [3.01, 3.01, 15.02], [-7.47, 13.54, 16.51], [1.45, 4.51, 16.51], [0.0, 3.01, 18.01], [-9.03, 12.03, 18.01], [1.5, 1.56, 19.5], [-7.52, 16.49, 19.5], [3.01, 3.01, 21.0], [0.0, 0.0, 21.0], [1.56, 4.51, 22.49], [-7.58, 13.54, 22.49], [-9.03, 12.02, 23.97], [0.09, 2.95, 24.01], [4.58, 4.68, 25.55], [-10.4, 13.49, 25.56], [0.08, 0.6, 27.61], [-8.72, 14.95, 27.21], [1.6, 4.86, 27.73], [-1.6, 4.87, 7.17], [-2.39, 3.64, 9.17], [-0.54, 5.57, 9.27], [-4.5, 4.51, 10.49], [-1.6, 1.6, 10.53], [2.99, 6.02, 11.99], [0.03, 9.02, 12.04], [-1.5, 4.57, 13.52], [1.5, 7.47, 13.52], [0.0, 6.02, 15.02], [-3.01, 3.01, 15.02], [-1.45, 1.5, 16.51], [1.45, 10.53, 16.51], [0.0, 9.03, 18.01], [3.01, 6.02, 18.01], [1.5, 7.58, 19.5], [-1.5, 4.46, 19.5], [-3.01, 3.01, 21.0], [0.0, 6.02, 21.0], [-4.46, 4.51, 22.49], [4.46, 7.52, 22.49], [2.89, 6.1, 24.08], [-0.08, 9.15, 24.03], [-1.66, 4.17, 25.49], [1.04, 7.39, 25.51], [-0.74, 7.42, 27.65], [-1.72, 2.27, 27.53], [-4.24, 4.72, 27.73], [-7.91, 8.5, 40.9], [-5.76, 6.34, 40.9], [-2.32, 11.92, 40.51], [-0.31, 9.92, 38.99], [-6.84, 7.41, 38.84], [-2.32, 11.92, 37.46], [-5.82, 6.39, 36.66], [-7.85, 8.43, 36.66], [-0.31, 9.92, 35.88], [-2.32, 11.93, 34.41], [-4.82, 5.41, 34.41], [-4.32, 13.92, 32.92], [-7.86, 8.44, 32.05], [-5.78, 6.34, 32.04], [-2.32, 11.91, 31.32], [-4.35, 13.95, 29.79], [-6.8, 7.38, 29.84], [-2.29, 11.98, 28.37], [-3.9, 4.48, 40.9], [-1.75, 2.32, 40.9], [1.69, 7.91, 40.51], [3.7, 5.91, 38.99], [-2.82, 3.4, 38.84], [1.69, 7.91, 37.46], [-1.81, 2.38, 36.66], [-3.84, 4.42, 36.66], [3.7, 5.91, 35.88], [1.69, 7.91, 34.41], [-0.81, 1.39, 34.41], [-0.3, 9.93, 32.93], [-3.79, 4.41, 32.07], [-1.84, 2.42, 32.13], [1.7, 7.95, 31.35], [-0.32, 9.87, 29.81], [-2.69, 3.38, 29.78], [1.78, 7.92, 28.08], [0.11, 0.47, 40.9], [-9.77, 10.35, 40.9], [-6.33, 15.93, 40.51], [-4.32, 13.93, 38.99], [-10.85, 11.42, 38.84], [-6.33, 15.94, 37.46], [-9.83, 10.41, 36.66], [0.17, 0.4, 36.66], [-4.32, 13.93, 35.88], [-6.33, 15.94, 34.41], [-8.84, 9.42, 34.41], [3.69, 5.9, 32.94], [0.16, 0.42, 32.24], [-9.84, 10.4, 32.13], [-6.4, 15.97, 31.33], [3.67, 6.04, 29.81], [-11.11, 11.63, 29.96], [-6.46, 16.08, 28.36], [-4.9, 11.5, 40.9], [-2.75, 9.34, 40.9], [-5.33, 8.91, 40.51], [-3.32, 6.91, 38.99], [-3.83, 10.42, 38.84], [-5.33, 8.92, 37.46], [-2.81, 9.4, 36.66], [-4.84, 11.44, 36.66], [-3.32, 6.91, 35.88], [-5.33, 8.92, 34.41], [-1.82, 8.41, 34.41], [-7.34, 10.95, 32.95], [-4.81, 11.41, 32.12], [-2.8, 9.43, 32.16], [-5.23, 8.84, 31.33], [-7.28, 10.86, 29.89], [-3.56, 10.16, 29.8], [-5.28, 8.8, 28.41], [-0.89, 7.49, 40.9], [1.26, 5.33, 40.9], [-1.32, 4.9, 40.51], [0.69, 2.9, 38.99], [0.18, 6.41, 38.84], [-1.32, 4.9, 37.46], [1.2, 5.39, 36.66], [-0.83, 7.42, 36.66], [0.69, 2.9, 35.88], [-1.32, 4.9, 34.41], [2.2, 4.4, 34.41], [-3.33, 6.92, 32.91], [-0.8, 7.43, 32.15], [1.2, 5.43, 32.09], [-1.28, 4.97, 31.37], [-3.17, 6.87, 29.76], [0.14, 6.55, 29.81], [-1.19, 4.92, 28.14], [3.12, 3.48, 40.9], [-6.76, 13.36, 40.9], [-9.34, 12.93, 40.51], [-7.33, 10.92, 38.99], [-7.84, 14.43, 38.84], [-9.34, 12.93, 37.46], [-6.82, 13.41, 36.66], [3.18, 3.41, 36.66], [-7.33, 10.93, 35.88], [-9.34, 12.93, 34.41], [-5.83, 12.43, 34.41], [0.71, 2.92, 32.97], [3.15, 3.44, 32.0], [-6.78, 13.4, 32.0], [-9.32, 12.95, 31.33], [0.61, 2.89, 29.91], [-7.75, 14.4, 29.73], [-9.42, 12.94, 28.66]], "largest_force_eV_per_A": 0.014}, "notes_on_the_results": {"warnings": ["CuAlTe₂'s bare levels, and so the dipole, are those of its partly filled plane, and may be far from a real surface's. So may the line-up, where the crystals hardly bond.", "The joined cell has rearranged, moving an atom of Cu in CuAlTe₂ by 2.0 Å, and another search could end elsewhere.", "The crystals have begun to react or mix, and the values include that. These atoms have lost at least half of their shortest bonds to their own crystal, and are bonded to the other: 2 Te of CuAlTe₂ (from Al to Zn), 1 Te of CuAlTe₂ (from Cu to Zn), 1 Cu of CuAlTe₂ (from Te to Zn) and 1 Al of CuAlTe₂ (from Te to Zn)."]}, "run_times": ["structure search with the learned potential PET-MAD and D3 (220 atoms): 390 s on 16 vCPUs (AMD EPYC).", "r²SCAN+rVV10 potentials and edges of a bulk crystal in our DFT code (8 atoms): 8 s on 16 vCPUs (AMD EPYC).", "HSE06 band edges of a bulk crystal in our DFT code (8 atoms): 17 s on 16 vCPUs (AMD EPYC).", "r²SCAN+rVV10 relaxation of a slab in our DFT code, 7 runs (108 to 220 atoms): 182 to 1,866 s each on 16 vCPUs (Intel Xeon).", "r²SCAN+rVV10 single point of a slab in our DFT code, 3 runs (220 atoms): 318 to 363 s each on 60 vCPUs (AMD EPYC, Intel Xeon).", "r²SCAN+rVV10 single point of a slab in our DFT code, 4 runs (108 to 112 atoms): 79 to 296 s each on 16 vCPUs (Intel Xeon)."]}